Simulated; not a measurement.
{"material": "P4/nmm ThOTe(001) on P6₃mc CdS(10-10)", "family": "junctions of semiconductors and insulators", "design": {"substrate": "CdS", "film": "ThOTe", "fit": 1}, "method": "One abrupt interface between two stoichiometric slabs in vacuum, at 0 K, with the film strained to the substrate. Indices are on the axes of each space group's standard setting. Each crystal was relaxed beforehand in r²SCAN+rVV10 in VASP. The learned potential PET-MAD ranked its faces and endings, and with D3 chose the arrangement, and but for magnetic metals and some other magnets set the film's thinning and inner displacements and each slab's far face, which DFT holds as they are. r²SCAN+rVV10 in our DFT code (PAW, 480 eV, dipole correction) relaxed up to 6 Å on each side of the interface, and the same atoms of each slab alone, for up to three pairs of endings. The values are those of the pair with the highest work of separation less the cost of its two cuts, which is the potential's less what the bare slabs gain in DFT. Band edges are those of the unstrained bulk crystals in HSE06, plus any spin–orbit shift from r²SCAN in VASP, lined up by the atoms' potentials in each slab's middle, and followed to the interface along any field there.", "check_against_measurements": {"summary": "The valence offsets were compared with published measurements on 103 pairs, whatever face was measured, and the conduction offsets on 40, many of them derived from measured gaps. They were 0.91 and 0.93 eV off (root mean square). Half of the valence offsets were within 0.38 eV, but 19 missed by over 1 eV, and the worst by 3.9 eV. Sorted afterwards, those with a face that is said to be made neutral by a partly filled plane, or with a warning of a field, did no better than predicting no change, and those with a gap of over 6 eV were about 1.2 eV off. The work and the dipole are unchecked. About a fifth of the library was added after this comparison: most of its magnets, ordered alloys and semimetals, every crystal of over 24 atoms, and those with Pr, Nd or a noble gas.", "properties": {"valence offset": {"bar": "missed, with a mean error in a change of 0.92 eV, against a bar of 0.35 and 1.76 for predicting no change", "least_change_taken_as_resolved": "0.95 eV"}, "conduction offset": {"bar": "missed, with a mean error in a change of 0.70 eV, against a bar of 0.35 and 1.42 for predicting no change", "least_change_taken_as_resolved": "0.95 eV"}}}, "warnings": ["Nothing tests how far the two crystals would react in time, or whether this interface could be grown. Other faces, endings or oxygen contents can give very different values."], "substrate": {"formula": "CdS", "space_group": "P6_3mc", "lattice_lengths_A": [4.149, 4.149, 6.761], "face": "(10-10)", "cells_in_the_ending": 1, "outer_planes_before_relaxing": "CdS, CdS at 1.2 Å", "on_the_relaxed_bare_face": "each element's outermost atom lies at a depth of 0.0 Å for S and 0.8 Å for Cd", "hse06_gap_eV": 2.19, "r2scan_rvv10_gap_without_spin_orbit_coupling_eV": 1.59, "spin_orbit_coupling_included": true, "bare_ionisation_energy_eV": 6.74, "bare_electron_affinity_eV": 4.55}, "film": {"formula": "ThOTe", "space_group": "P4/nmm", "lattice_lengths_A": [4.131, 4.131, 7.666], "face": "(001)", "cells_in_the_ending": 1, "outer_planes_before_relaxing": "Te, Th at 1.5 Å, O₂ at 2.8 Å", "on_the_relaxed_bare_face": "each element's outermost atom lies at a depth of 0.0 Å for Te, 1.6 Å for Th and 2.9 Å for O", "note": "The lattice lengths are the unstrained crystal's, and the bare levels the strained film's.", "hse06_gap_eV": 0.54, "r2scan_rvv10_gap_without_spin_orbit_coupling_eV": 0.61, "spin_orbit_coupling_included": true, "bare_ionisation_energy_eV": 5.48, "bare_electron_affinity_eV": 4.93}, "fit": "5 cells of ThOTe(001) on 3 of CdS(10-10), with [100] along [1-210], in 84.2 Å² and 162 atoms; the film is strained by +0.4% and −1.8% in the plane and +1.8% along its normal", "values": {"valence_offset_eV": 1.1, "conduction_offset_eV": -0.55, "work_of_separation_J_per_m2": 0.31, "shortest_distance_across_A": 3.51, "interface_dipole_eV": -0.16, "alignment": "straddling (type I), with the lower conduction edge in ThOTe and the higher valence edge in ThOTe"}, "standard_errors": {}, "definitions": {"valence_offset_eV": "The film's valence edge less the substrate's.", "conduction_offset_eV": "The film's conduction edge less the substrate's.", "work_of_separation_J_per_m2": "The energy to part the interface into two relaxed slabs, with the film still strained.", "shortest_distance_across_A": "The shortest distance between an atom of the substrate and one of the film.", "interface_dipole_eV": "How far joining raises the film's levels against the substrate's, from where a common vacuum level puts them."}, "search": ["the learned potential PET-MAD, with D3's dispersion, relaxed 32 placings, and has a work of separation of 0.33 J/m² for this one", "CdS ends, before relaxing and in one cell of its face, in CdS, CdS at 1.2 Å", "ThOTe ends, before relaxing and in one cell of its face, in Te, Th at 1.5 Å, O₂ at 2.8 Å"], "other_endings": [], "bonding": "shortest distance across 3.51 Å (Te–S, the film's atom first); contacts within 1.17 times their covalent radii and 0.7 Å of both atoms' shortest: none", "structure": {"cell_A": [[4.149, 0.0, 0.0], [0.0, 20.282, 0.0], [0.0, 0.0, 57.6]], "symbols": "Cd S Cd S Cd S Cd S Cd S Cd S Cd S Cd S Cd S Cd S Cd S Cd S Cd S Cd S Cd S Cd S Cd S Cd S Cd S Cd S Cd S Cd S Cd S Cd S Cd S Cd S Cd S Cd S Cd S Cd S Cd S Cd S Cd S Cd S Cd S Cd S Te Th O O Th Te Te Th O O Th Te Te Th O O Th Te Te Th O O Th Te Te Th O O Th Te Te Th O O Th Te Te Th O O Th Te Te Th O O Th Te Te Th O O Th Te Te Th O O Th Te Te Th O O Th Te Te Th O O Th Te Te Th O O Th Te Te Th O O Th Te Te Th O O Th Te", "substrate_atoms": 72, "positions_from_the_learned_potential_A": [[2.08, 19.83, 8.0], [2.07, 4.02, 7.24], [0.0, 3.36, 8.48], [0.0, 0.77, 8.63], [0.0, 20.23, 11.05], [0.0, 4.18, 10.95], [2.07, 3.38, 12.18], [2.07, 0.84, 12.18], [2.07, 0.0, 14.57], [2.07, 4.22, 14.57], [0.0, 3.38, 15.77], [0.0, 0.84, 15.77], [4.15, 0.0, 18.17], [4.15, 4.22, 18.17], [2.07, 3.38, 19.36], [2.07, 0.84, 19.36], [2.07, 0.0, 21.76], [2.07, 4.22, 21.76], [4.15, 3.36, 22.94], [4.15, 0.8, 23.04], [0.02, 20.25, 25.49], [0.01, 4.22, 25.37], [2.08, 3.03, 26.15], [2.09, 0.65, 26.76], [2.08, 6.3, 8.0], [2.07, 10.78, 7.24], [0.0, 10.13, 8.48], [0.0, 7.54, 8.63], [0.0, 6.71, 11.05], [0.0, 10.94, 10.95], [2.07, 10.14, 12.18], [2.07, 7.6, 12.18], [2.07, 6.76, 14.57], [2.07, 10.98, 14.57], [0.0, 10.14, 15.77], [0.0, 7.6, 15.77], [4.15, 6.76, 18.17], [4.15, 10.98, 18.17], [2.07, 10.14, 19.36], [2.07, 7.6, 19.36], [2.07, 6.76, 21.76], [2.07, 10.98, 21.76], [4.15, 10.05, 22.84], [0.0, 7.53, 22.98], [0.01, 6.85, 25.46], [4.15, 10.95, 25.2], [2.07, 9.98, 26.16], [2.08, 7.6, 26.66], [2.08, 13.07, 8.0], [2.07, 17.54, 7.24], [0.0, 16.89, 8.48], [0.0, 14.3, 8.63], [0.0, 13.47, 11.05], [0.0, 17.7, 10.95], [2.07, 16.9, 12.18], [2.07, 14.36, 12.18], [2.07, 13.52, 14.57], [2.07, 17.74, 14.57], [0.0, 16.9, 15.77], [0.0, 14.36, 15.77], [4.15, 13.52, 18.17], [4.15, 17.74, 18.17], [2.07, 16.9, 19.36], [2.07, 14.36, 19.36], [2.07, 13.52, 21.76], [2.07, 17.74, 21.76], [0.0, 16.92, 22.91], [0.0, 14.38, 22.9], [0.02, 13.49, 25.27], [0.01, 17.65, 25.36], [2.09, 16.43, 26.04], [2.09, 14.05, 26.54], [2.1, 12.69, 50.36], [0.02, 10.66, 48.79], [0.03, 12.69, 47.54], [2.1, 10.66, 47.53], [2.1, 12.69, 46.26], [0.03, 10.66, 44.77], [2.1, 12.69, 42.57], [0.03, 10.66, 41.06], [0.03, 12.69, 39.77], [2.1, 10.66, 39.76], [2.1, 12.69, 38.47], [0.03, 10.66, 36.96], [2.1, 12.69, 34.76], [0.03, 10.66, 33.24], [0.03, 12.67, 31.96], [2.1, 10.66, 31.93], [2.1, 12.71, 30.7], [0.03, 10.66, 29.05], [2.1, 8.64, 50.36], [0.02, 6.61, 48.79], [0.03, 8.63, 47.54], [2.1, 6.61, 47.53], [2.1, 8.64, 46.26], [0.03, 6.61, 44.77], [2.1, 8.64, 42.57], [0.03, 6.61, 41.06], [0.03, 8.64, 39.77], [2.1, 6.61, 39.76], [2.1, 8.64, 38.47], [0.03, 6.61, 36.96], [2.1, 8.64, 34.76], [0.03, 6.62, 33.28], [0.03, 8.66, 31.97], [2.1, 6.63, 32.03], [2.1, 8.61, 30.69], [0.02, 6.52, 29.28], [2.1, 4.58, 50.36], [0.02, 2.55, 48.79], [0.03, 4.58, 47.54], [2.1, 2.55, 47.53], [2.1, 4.58, 46.26], [0.03, 2.55, 44.77], [2.1, 4.58, 42.57], [0.03, 2.55, 41.06], [0.03, 4.58, 39.77], [2.1, 2.55, 39.76], [2.1, 4.58, 38.47], [0.03, 2.55, 36.96], [2.1, 4.58, 34.76], [0.03, 2.52, 33.26], [0.03, 4.56, 32.06], [2.1, 2.51, 31.97], [2.1, 4.58, 30.82], [0.02, 2.64, 29.15], [2.1, 0.52, 50.36], [0.02, 18.78, 48.79], [0.03, 0.52, 47.54], [2.1, 18.78, 47.53], [2.1, 0.52, 46.26], [0.03, 18.78, 44.77], [2.1, 0.52, 42.57], [0.03, 18.78, 41.06], [0.03, 0.52, 39.77], [2.1, 18.78, 39.76], [2.1, 0.52, 38.47], [0.03, 18.78, 36.96], [2.1, 0.52, 34.76], [0.03, 18.81, 33.25], [0.03, 0.53, 31.94], [2.1, 18.82, 31.98], [2.1, 0.52, 30.62], [0.02, 18.71, 29.15], [2.1, 16.75, 50.36], [0.02, 14.72, 48.79], [0.03, 16.75, 47.54], [2.1, 14.72, 47.53], [2.1, 16.75, 46.26], [0.03, 14.72, 44.77], [2.1, 16.75, 42.57], [0.03, 14.72, 41.06], [0.03, 16.75, 39.77], [2.1, 14.72, 39.76], [2.1, 16.75, 38.47], [0.03, 14.72, 36.96], [2.1, 16.75, 34.76], [0.03, 14.71, 33.28], [0.03, 16.77, 32.05], [2.1, 14.7, 32.03], [2.1, 16.75, 30.81], [0.02, 14.79, 29.26]], "relaxed_positions_A": [[2.08, 19.83, 8.0], [2.07, 4.02, 7.24], [0.0, 3.36, 8.48], [0.0, 0.77, 8.63], [0.0, 20.23, 11.05], [0.0, 4.18, 10.95], [2.07, 3.38, 12.18], [2.07, 0.84, 12.18], [2.07, 0.0, 14.57], [2.07, 4.22, 14.57], [0.0, 3.38, 15.77], [0.0, 0.84, 15.77], [4.15, 0.0, 18.17], [4.15, 4.22, 18.17], [2.07, 3.38, 19.36], [2.07, 0.84, 19.36], [2.07, 0.0, 21.76], [2.07, 4.22, 21.76], [4.15, 3.36, 22.94], [4.15, 0.8, 23.03], [0.01, 20.26, 25.49], [0.0, 4.22, 25.37], [2.08, 3.04, 26.18], [2.09, 0.64, 26.75], [2.08, 6.3, 8.0], [2.07, 10.78, 7.24], [0.0, 10.13, 8.48], [0.0, 7.54, 8.63], [0.0, 6.71, 11.05], [0.0, 10.94, 10.95], [2.07, 10.14, 12.18], [2.07, 7.6, 12.18], [2.07, 6.76, 14.57], [2.07, 10.98, 14.57], [0.0, 10.14, 15.77], [0.0, 7.6, 15.77], [4.15, 6.76, 18.17], [4.15, 10.98, 18.17], [2.07, 10.14, 19.36], [2.07, 7.6, 19.36], [2.07, 6.76, 21.76], [2.07, 10.98, 21.76], [4.15, 10.05, 22.84], [0.0, 7.53, 22.96], [0.01, 6.84, 25.45], [4.15, 10.96, 25.19], [2.07, 9.98, 26.15], [2.09, 7.6, 26.63], [2.08, 13.07, 8.0], [2.07, 17.54, 7.24], [0.0, 16.89, 8.48], [0.0, 14.3, 8.63], [0.0, 13.47, 11.05], [0.0, 17.7, 10.95], [2.07, 16.9, 12.18], [2.07, 14.36, 12.18], [2.07, 13.52, 14.57], [2.07, 17.74, 14.57], [0.0, 16.9, 15.77], [0.0, 14.36, 15.77], [4.15, 13.52, 18.17], [4.15, 17.74, 18.17], [2.07, 16.9, 19.36], [2.07, 14.36, 19.36], [2.07, 13.52, 21.76], [2.07, 17.74, 21.76], [0.0, 16.92, 22.91], [0.0, 14.39, 22.88], [0.01, 13.5, 25.25], [0.01, 17.66, 25.34], [2.08, 16.45, 26.03], [2.09, 14.07, 26.49], [2.1, 12.69, 50.42], [0.02, 10.66, 48.85], [0.02, 12.69, 47.6], [2.1, 10.66, 47.59], [2.1, 12.69, 46.31], [0.02, 10.66, 44.83], [2.1, 12.69, 42.63], [0.02, 10.66, 41.12], [0.02, 12.69, 39.83], [2.1, 10.66, 39.82], [2.1, 12.69, 38.53], [0.02, 10.66, 37.02], [2.1, 12.69, 34.82], [0.02, 10.66, 33.3], [0.03, 12.67, 32.01], [2.1, 10.66, 31.98], [2.1, 12.7, 30.74], [0.03, 10.67, 29.08], [2.1, 8.63, 50.42], [0.02, 6.61, 48.85], [0.02, 8.63, 47.6], [2.1, 6.61, 47.59], [2.1, 8.63, 46.31], [0.02, 6.61, 44.83], [2.1, 8.63, 42.63], [0.02, 6.61, 41.12], [0.02, 8.63, 39.83], [2.1, 6.61, 39.82], [2.1, 8.63, 38.53], [0.02, 6.61, 37.02], [2.1, 8.63, 34.82], [0.02, 6.61, 33.33], [0.03, 8.65, 32.01], [2.1, 6.63, 32.06], [2.1, 8.61, 30.71], [0.02, 6.53, 29.26], [2.1, 4.58, 50.42], [0.02, 2.55, 48.85], [0.02, 4.58, 47.6], [2.1, 2.55, 47.59], [2.1, 4.58, 46.31], [0.02, 2.55, 44.83], [2.1, 4.58, 42.63], [0.02, 2.55, 41.12], [0.02, 4.58, 39.83], [2.1, 2.55, 39.82], [2.1, 4.58, 38.53], [0.02, 2.55, 37.02], [2.1, 4.58, 34.82], [0.02, 2.52, 33.31], [0.03, 4.55, 32.09], [2.1, 2.51, 32.01], [2.1, 4.58, 30.82], [0.02, 2.63, 29.15], [2.1, 0.52, 50.42], [0.02, 18.78, 48.85], [0.02, 0.52, 47.6], [2.1, 18.78, 47.59], [2.1, 0.52, 46.31], [0.02, 18.78, 44.83], [2.1, 0.52, 42.63], [0.02, 18.78, 41.12], [0.02, 0.52, 39.83], [2.1, 18.78, 39.82], [2.1, 0.52, 38.53], [0.02, 18.78, 37.02], [2.1, 0.52, 34.82], [0.02, 18.8, 33.31], [0.03, 0.52, 31.97], [2.1, 18.81, 32.01], [2.1, 0.52, 30.66], [0.02, 18.72, 29.14], [2.1, 16.75, 50.42], [0.02, 14.72, 48.85], [0.02, 16.75, 47.6], [2.1, 14.72, 47.59], [2.1, 16.75, 46.31], [0.02, 14.72, 44.83], [2.1, 16.75, 42.63], [0.02, 14.72, 41.12], [0.02, 16.75, 39.83], [2.1, 14.72, 39.82], [2.1, 16.75, 38.53], [0.02, 14.72, 37.02], [2.1, 16.75, 34.82], [0.02, 14.72, 33.33], [0.03, 16.77, 32.08], [2.1, 14.7, 32.06], [2.1, 16.76, 30.81], [0.02, 14.77, 29.26]], "largest_force_eV_per_A": 0.06}, "run_times": ["structure search with the learned potential PET-MAD and D3 (162 atoms): 151 s on 16 vCPUs (AMD EPYC).", "r²SCAN+rVV10 potentials and edges of a bulk crystal in our DFT code, 2 runs (4 to 6 atoms): 5 s each on 16 vCPUs (AMD EPYC, Intel Xeon).", "HSE06 band edges of a bulk crystal in our DFT code, 2 runs (4 to 6 atoms): 14 to 23 s each on 16 vCPUs (AMD EPYC, Intel Xeon).", "r²SCAN+rVV10 relaxation of a slab in our DFT code, 3 runs (72 to 162 atoms): 70 to 515 s each on 16 vCPUs (Intel Xeon).", "r²SCAN+rVV10 single point of a slab in our DFT code, 3 runs (72 to 162 atoms): 62 to 524 s each on 16 vCPUs (AMD EPYC, Intel Xeon)."]}